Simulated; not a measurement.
{"title": "A molecule breaks one of a surface atom's bonds (the etchant: Br₂; the proton's relay: none; the surface: Ge(111), with one Br on each top Ge atom; the site: 1; the bond: to *Ge (a back bond); the atom's end groups: Br₂; the atom's bonds to the solid: 2; the earlier steps: 1 × Br₂)", "sort": "a molecule breaks one of a surface atom's bonds", "series": [{"series": "A molecule breaks one of a surface atom's bonds (the proton's relay: none; the surface: Ge(111), with one Br on each top Ge atom; the site: 1; the bond: to *Ge (a back bond); the atom's end groups: Br₂; the atom's bonds to the solid: 2; the earlier steps: 1 × Br₂)", "what_changes": "the etchant", "here": "Br₂"}, {"series": "A molecule breaks one of a surface atom's bonds (the etchant: Br₂; the proton's relay: none; the atom's end groups: Br₂; the atom's bonds to the solid: 2; the earlier steps: 1 × Br₂; the kind of bond: one to the solid)", "what_changes": "the surface and its site", "here": "Ge(111), with one Br on each top Ge atom; site 1; (*Ge)₂GeBr₂; bond to *Ge (a back bond)"}, {"series": "A molecule breaks one of a surface atom's bonds (the etchant: Br₂; the proton's relay: none; the surface: Ge(111), with one Br on each top Ge atom; the site: 1; the atom's end groups at first: Br; the kind of bond: one to the solid; the earlier steps' gas: Br₂)", "what_changes": "the number of earlier steps on that atom", "here": "1, (*Ge)₂GeBr₂, bond to *Ge (a back bond)"}, {"series": "A molecule breaks one of a surface atom's bonds (the etchant: X₂; the proton's relay: none; the surface: Ge(111), with one X on each top Ge atom; the site: 1; the bond: to *Ge (a back bond); the atom's end groups: X₂; the atom's bonds to the solid: 2; the earlier steps: 1 × X₂)", "what_changes": "the halogen X", "here": "Br"}], "method": "The structures were to be converged with r²SCAN+rVV10 on a slab, in VASP 6.6.1, after any search for them with a learned potential.", "no_result": "The step wasn't searched, since the product of the earlier step (*Ge)₃GeBr + Br₂(g) → (*Ge)₂GeBr₂ + *GeBr rearranged as it relaxed. ", "run_times": ["r²SCAN+rVV10 relaxation in VASP, with the learned potential PET-MAD choosing the steps (72 atoms): 897 s on 16 vCPUs (AMD EPYC).", "r²SCAN+rVV10 single point in VASP, after a rough start in RPBE, 7 runs (72 to 74 atoms): 338 to 2,973 s each on 32 vCPUs (AMD EPYC, Intel Xeon).", "search for the lowest product with the learned potential PET-MAD and D3(BJ), 2 runs (74 atoms): 270 to 329 s each on 16 vCPUs (AMD EPYC).", "r²SCAN+rVV10 relaxation in VASP, with the learned potential PET-MAD choosing the steps, 7 runs (72 to 74 atoms): 693 to 3,640 s each on 32 vCPUs (AMD EPYC, Intel Xeon).", "r²SCAN+rVV10 relaxation of a molecule in VASP, with the learned potential PET-MAD choosing the steps (2 atoms): 223 s on 8 vCPUs (AMD EPYC).", "r²SCAN+rVV10 single point of a molecule in VASP, after a rough start in RPBE (2 atoms): 199 s on 8 vCPUs (AMD EPYC)."]}